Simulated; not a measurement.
{"formula": "V15Mn", "space_group": "Cmmm", "property": "plasma frequency and Fermi velocity", "method": {"name": "r²SCAN", "program": "The DFT code and BoltzTraP2 26.3.1", "known_error": "In our tests on 28 metals, its plasma frequencies missed the measured ones by 13% in the median and were mostly too high, most of all in the magnets Fe and FeSn, at 1.7 and 2.6 times the measured."}, "notes": ["BoltzTraP2 interpolated the bands from 8611 irreducible k-points. The sums over the Fermi surface are at 300 K, without spin–orbit coupling. The plasma frequency is Drude's, unscreened. All electrons are taken to have one mean free path λ, which isn't calculated. Correlations that make electrons heavier are left out.", "These are the figures of the magnetic order that is given, and can change much with that order.", "The remaining notes are on the crystal's structure and ground state.", "r²SCAN can give a metal moments that are too large, or that the real one lacks, and can choose the wrong order."], "caution": "The crystal's structure or ground state is in some doubt; see the notes after the results.", "values": {"plasma_frequency_eV": 5.26, "rms_fermi_velocity_1e5_m_per_s": 3.25, "resistivity_times_mean_free_path_1e-16_ohm_m2": 6.32, "lowest_plasma_frequency_eV": 4.13, "highest_plasma_frequency_eV": 6.45, "resistivity_times_mean_free_path_along_best_axis_1e-16_ohm_m2": 4.18, "resistivity_times_mean_free_path_along_worst_axis_1e-16_ohm_m2": 9.85, "spin_polarisation_of_current_percent": 14}, "structure": {"cell": {"a": 5.958, "b": 8.426, "c": 8.391}, "sites": [["V", "2a", 0, 0, 0], ["V", "2b", 0.5, 0, 0], ["V", "2c", 0.5, 0, 0.5], ["V", "4e", 0.25, 0.25, 0], ["V", "4f", 0.25, 0.25, 0.5], ["V", "8n", 0, 0.2516, 0.249], ["V", "8o", 0.2478, 0, 0.2531], ["Mn", "2d", 0, 0, 0.5]], "relaxed_in": "r²SCAN", "starting_structure": "a guess, made by putting other elements into another crystal's structure, and relaxing or resizing it with learned potentials"}, "ground_state": {"method": "r²SCAN", "program": "dft", "energy_above_hull_meV_per_atom": 9, "magnetic_order": "ferrimagnetic", "kind_of_order_is_decided_in_this_method": false}, "notes_on_the_results": {"notes": ["The plasma frequency is 6.45 eV along a, 4.93 along b and 4.13 along c, with a root mean square of 5.26.", "The resistivity times λ is 4.18 × 10⁻¹⁶ Ω m² along a, 7.45 along b and 9.85 along c, with a harmonic mean of 6.32.", "The mean plasma frequency is 3.97 eV for the majority spin and 3.45 eV for the minority spin, which add in squares. In these sums the two spins have 0.65 and 0.67 states per eV and atom, with root-mean-square velocities of 3.50 and 2.98 × 10⁵ m/s. With one relaxation time, the current's spin polarisation is 14%, in favour of the majority spin.", "The remaining notes are on the crystal's structure and ground state.", "The magnetic order is undecided, since the lowest states are too close to rank with confidence."]}, "run_times": {"this_property": ["r²SCAN single point with band energies, 40 runs (16 atoms, 968 k-points, spin-polarised): from 53 s (bands at 78 k-points) to 2.3 min (bands at 320 k-points) on 16 vCPUs (AMD EPYC), summing to 60 min.", "BoltzTraP2, band interpolation and Boltzmann transport, 4 runs (16 atoms, 36 bands): from 6 s (78 irreducible k-points) to 17 s (1,193 irreducible k-points) on 4 vCPUs (AMD EPYC), summing to 41 s.", "BoltzTraP2, band interpolation and Boltzmann transport, 2 runs (16 atoms, 36 bands): 83 s (3,268 irreducible k-points) and 5.9 min (8,611 irreducible k-points) on 32 vCPUs (AMD EPYC).", "Together these used 20 vCPU-hours."]}}